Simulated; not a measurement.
{"reaction": "Rh(C2H4)Cp + H2S → RhH(C2H4)Cp(SH)", "what": "Oxidative addition in the gas: the metal inserts into the S–H bond of H2S.", "abbreviations": {"Cp": "cyclopentadienyl, C5H5"}, "about": "One reaction of two uncharged molecules in the gas. The first is a precursor for atomic layer or chemical vapour deposition, a fragment of one or the product of its earlier exchanges, and the other a co-reactant, etchant, by-product or radical that it may meet. Such reactions run where doses overlap, and are only analogues of those on a surface. The reaction was listed by rule, so the same pair may react faster in another way, and its molecules may never have been made. Each is taken as a monomer, though some, such as BH3 and many of Al's, dimerise. Formulas show which atoms are joined, and no multiple bonds.", "method": {"program": "PySCF 2.15.1, in Gaussian basis sets with density fitting. Elements beyond Kr have scalar-relativistic core potentials, and lighter ones no relativity.", "search": "The learned potential OrbMol-v2 searched each molecule's shapes, conformers and spins. It sought the path from random guesses with the bonds half made, and by drawing the free molecules together, and followed each saddle down on both sides. Isomers of one complex are taken to interconvert freely.", "structures": "The lowest few forms of each molecule and the lowest path's saddles were relaxed in ωB97X-D3(BJ), in def2-TZVP with def2-SVP on C and H. So were that path's intermediates, and the reactants' complex and the deepest one where the potential binds them by over 34 kJ/mol, in one whole spin. That functional also gave the harmonic vibrations (by finite differences), the dipoles, the Mayer bond orders and the Hirshfeld charges, whose free atoms are spherical, spin-restricted Hartree–Fock ones.", "energies": "Single points on those structures in def2-TZVPD, with no counterpoise correction. ωB97M-V is the main method, and each molecule has the spin that is lowest in it. Open shells are unrestricted, and so is a singlet saddle, pair's complex or molecule with a partly filled d shell, where ωB97X-D3(BJ) finds that lower. Those states were tested for stability only in that functional, from which the others start. The d⁰ molecules of Cr, Ru and Os were tested too, unless a doubt says otherwise, but are taken as open shells only where all four functionals prefer that by 8 kJ/mol or more, since exact exchange favours it. Other singlet molecules are restricted and untested. r²SCAN has no exact exchange, and usually puts barriers too low. Spin–orbit coupling is left out, but for the levels of free O, OH and halogen atoms, which are from separate first-order PBE0 runs in our DFT code.", "CCSD(T)": "On restricted Hartree–Fock orbitals with a frozen core, in def2-TZVPP, plus MP2's change on going to def2-QZVPP. It isn't extrapolated to a complete basis. Transition metals' outer s and p shells, and the d shells of Ga to Br and In to I, are correlated in these valence bases with no counterpoise correction, which overbinds their saddles and complexes (by up to 26 kJ/mol, or 39%, in a few tests in MP2).", "thermal_terms": "Ideal gases at 1 bar, of rigid rotors with unscaled harmonic vibrations, each in one conformer. The entropy of modes under about 100 cm⁻¹ is damped by Grimme's formula. All the methods share these terms.", "rates": "Transition-state theory from the free reactants over each saddle, with Eckart's tunnelling. That is in series with their meeting, as hard spheres 5 Å across, and with the products' parting, by detailed balance with such a meeting (or for a single product, with its falling apart at kT/h). They're forward rates, in the limit of high pressure, with any complex in a steady state. An error of 10 kJ/mol changes one eightfold at 300 °C. The shared entropies' error can be tenfold too, and isn't in the spread."}, "known_errors": ["Against measurements on small molecules, ωB97M-V missed three of our five marks. Its reaction enthalpies are off by 7 kJ/mol on average (8%) in 27 cases with no transition metal, which passed, and by 20 (24%) in 14 with one, which missed. Its 16 rates of abstraction are off threefold on average, which passed. Its 12 other rates are off twentyfold, and their changes between like cases by 106%, which missed. The worst are its only two of transition metals: Ti(NMe2)4 with NH3 is ten million times too slow, for no known reason, and Fe(CO)4 with H2, which changes spin, 20,000 times too fast. Its 20 activation energies are off by 7 kJ/mol (42%), which missed. In that order CCSD(T), which lacks that Ti case, is off by 6%, 16%, elevenfold, eightfold and 21%. Four more cases have no calculated rate. Nearly all the rates are of silanes and germanes, and none is of Mo, W, Ru, Rh or Ir, nor of an exchange between centres, a silylation, an addition to an oxo or a transfer of O.", "In 47 random cases with a rate, most of them small, a separate search from other random starts gave one over ten times higher in 1 (2%), by 300,000 times, and over ten times lower in 2.", "DFT refines only the potential's lowest saddle for a stage, unless that fails. "], "molecules": {"Rh(C2H4)Cp": {"spin": "singlet", "other_spins_over_it_kJ_mol": {"triplet": {"ωB97M-V": 27.5, "PW6B95-D3(BJ)": 28.3, "PBE0-D3(BJ)": 26.4, "r²SCAN-D4": 26.0}}, "charges_e": ["Rh +0.31"], "dipole_D": 0.88, "symmetry_number": 1}, "H2S": {"spin": "singlet", "reacting_bonds": ["S–H 1.34 Å, order 0.99"], "charges_e": ["S -0.13"], "dipole_D": 1.16, "symmetry_number": 2}, "RhH(C2H4)Cp(SH)": {"spin": "singlet", "reacting_bonds": ["Rh–S 2.32 Å, order 0.93", "Rh–H 1.53 Å, order 0.81"], "charges_e": ["Rh +0.35"], "dipole_D": 4.09, "symmetry_number": 1}}, "the_parted_bond_in_the_product": "S–H 2.50 Å, order 0.06", "reaction_enthalpy_at_298_K_kJ_mol": {"ωB97M-V": -113.6, "PW6B95-D3(BJ)": -110.8, "PBE0-D3(BJ)": -122.6, "r²SCAN-D4": -139.7, "CCSD(T)": -125.2, "range": "28.9 kJ/mol, 24% of their mean size", "signs": "agree"}, "of_which_zero_point_kJ_mol": 12.9, "reaction_entropy_at_298_K_J_mol_K": -153.9, "ωB97M-V_reaction_free_energy_at_1_bar_kJ_mol": {"100 °C": -56.0, "200 °C": -40.4, "300 °C": -25.1, "400 °C": -9.8}, "paths": [{"whole_spin": "singlet", "tries": 100, "path": "The lowest found. A lower one may exist.", "stages": [{"no_barrier": "On the potential the free reactants can fall together into the product with no barrier. ωB97X-D3(BJ) single points at 22 places on that approach, from +9 to -130 kJ/mol over those molecules in their lowest spins, show none over 4 kJ/mol, though one between two of them wouldn't show, and that functional and basis tend to bind more than ωB97M-V does."}], "lowest_complexes_found": [{"what": "the reactants' complex", "enthalpy_over_the_free_reactants_at_298_K_kJ_mol": {"ωB97M-V": -103.2, "PW6B95-D3(BJ)": -102.9, "PBE0-D3(BJ)": -114.1, "r²SCAN-D4": -120.4, "range": "17.5 kJ/mol, 16% of their mean size", "signs": "agree"}, "entropy_at_298_K_J_mol_K": -157.4, "parting": ["S–H 1.35 Å, order 0.94"], "forming": ["Rh–S 2.28 Å, order 0.68", "Rh–H 3.00 Å, order 0.00"], "charge_on_the_first_reactants_atoms_e": -0.14}]}], "rates": {"no_saddle": "The methods enter only by the reaction's free energy, so their agreement says nothing of the rate's error.", "°C": [100, 200, 300, 400], "log10_rate_constant_cm3_per_molecule_and_s": {"hard spheres": [-9.4, -9.3, -9.3, -9.3]}, "ωB97M-V_log10_chance_per_collision": [0.0, 0.0, 0.0, 0.0], "ωB97M-V_limited_at_300_°C_by": "the reactants' meeting, so this is only a ceiling, and the need to line up can make the real rate far lower"}, "doubts": ["A single product has to lose its energy in collisions, so at a reactor's low pressure the rate can be far lower, or the product may fall apart in another way."], "run_times": ["search over shapes, conformers and spins, with the learned potential OrbMol-v2, 3 runs (3 to 20 atoms): 6 to 132 s each on 4 vCPUs (Intel Xeon).", "ωB97X-D3(BJ) relaxations and vibrations, and single points in four functionals, in PySCF, 2 runs (17 to 20 atoms): 2,237 to 2,272 s each on 8 vCPUs (AMD EPYC).", "ωB97X-D3(BJ) relaxations and vibrations, and single points in four functionals, in PySCF (3 atoms): 7 s on 4 vCPUs (Intel Xeon).", "search for a reaction's path, with the learned potential OrbMol-v2 (20 atoms): 616 s on 16 vCPUs (Intel Xeon).", "ωB97X-D3(BJ) single points along a path, in PySCF (20 atoms): 1,353 s on 8 vCPUs (AMD EPYC).", "ωB97X-D3(BJ) relaxation of a complex, its vibrations, and single points in four functionals, in PySCF (20 atoms): 2,655 s on 8 vCPUs (AMD EPYC).", "CCSD(T) in a triple-zeta basis, and MP2 in that and a quadruple-zeta one, in PySCF, 2 runs (17 to 20 atoms): 5,157 to 10,433 s each on 32 vCPUs (AMD EPYC).", "CCSD(T) in a triple-zeta basis, and MP2 in that and a quadruple-zeta one, in PySCF (3 atoms): 4 s on 4 vCPUs (AMD EPYC)."]}